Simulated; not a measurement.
{"material": "P2₁/c MoO₂(010) on I-42d SiO₂(101)", "family": "metals on semiconductors and insulators", "design": {"substrate": "SiO2 I-42d", "film": "MoO2", "fit": 1}, "method": "One abrupt interface between two stoichiometric slabs in vacuum, at 0 K, with the film strained to the substrate. Indices are on the axes of each space group's standard setting. Each crystal was relaxed beforehand in r²SCAN+rVV10 in VASP. The learned potential PET-MAD ranked its faces and endings, and with D3 chose the arrangement, and but for magnetic metals and some other magnets set the film's thinning and inner displacements and each slab's far face, which DFT holds as they are. r²SCAN+rVV10 in our DFT code (PAW, 480 eV, dipole correction) relaxed up to 6 Å on each side of the interface, and the same atoms of each slab alone, for up to three pairs of endings. The values are those of the pair with the highest work of separation less the cost of its two cuts, which is the potential's less what the bare slabs gain in DFT. That pair's bare substrate is then looked up in a table, made once beforehand, of the slabs that this library's calculations relaxed for the same cut of that face. The lowest in the same cell and on the same k-mesh is taken, unless one on another mesh, or in a smaller cell that tiles this one, is clearly lower. Any with more paired anions is passed over. The table's slab is run as it stands, in this cell and on this k-mesh, and here it's 0.64 J/m² lower than the search's own. So the work of separation, the substrate's bare levels and the dipole are that slab's. The bare film is the search's own, and may not be its lowest. The field that carries the joined cell's band edges to the interface is still fitted with the search's own slab. Band edges are those of the unstrained bulk crystals in HSE06, plus any spin–orbit shift, lined up by the atoms' potentials in each slab's middle, and followed to the interface along any field there.", "check_against_measurements": {"summary": "The barriers were compared with published measurements on 249 pairs, whatever face was measured and with a pair's two barriers related by its measured gap, and were 0.45 eV off for electrons and 0.53 for holes (root mean square), with the largest misses on wide gaps. Their differences between two substrates under one metal beat predicting none, though for electrons only narrowly without the gaps of over 5 eV, but those between two metals on one substrate didn't: they were 0.44 eV off against 0.38, though 70% of those measured at 0.2 eV or more had the right sign. The works were compared with those of 62 pairs, mostly from liquid drops on ceramics or glass and then raised by 28% (the median by which the solid metals' calculated surface energies exceed their liquids' measured surface tensions), and were 0.76 J/m² too high on average, most of all on nitrides, SiC and diamond, and their differences were worse than predicting none (1.04 against 0.54 J/m²). The dipole is unchecked. Where two metals' barriers were calculated to differ by 0.65 eV or more, the measured difference was typically a third of that, so a ranking of metals is the calculation's, and may not hold in real contacts. The 25 electron barriers that were calculated at 0.6 eV or less, with 1.5 eV or more for holes, were 0.5 eV too low on average. About a fifth of the library was added after this comparison: most of its magnets, ordered alloys and semimetals, every crystal of over 24 atoms, and those with Pr, Nd or a noble gas. Eleven electron barriers with those metals, seven of them Cr's, were then 0.77 eV off, or 0.43 without Cr on BN, which was 2.2 eV too low. Three more were stopped unfinished.", "properties": {"electron barrier": {"bar": "missed, with an error in a change of substrate of 0.63 eV, against a bar of 0.40 and 1.31 for predicting no change", "least_change_taken_as_resolved": "0.65 eV"}, "hole barrier": {"bar": "missed, with an error in a change of substrate of 0.80 eV, against a bar of 0.40 and 1.71 for predicting no change", "least_change_taken_as_resolved": "0.8 eV"}}, "failed": {"a barrier's change between two metals on one substrate": "an error of 0.44 eV, against a bar of 0.40 and 0.38 for predicting no change", "work of separation": "an error in a change of 1.04 J/m², against a bar of 0.45 and 0.54 for predicting no change"}}, "known_limit": "Against measurements of liquid metals on crystals with a gap, this method's works of separation did worse than predicting no change. They are those of ideal, clean faces, and can be many times the measured ones, above all on diamond, SiC and nitrides. Our DFT code often warns that a k-mesh, which is shifted off Γ, lacks the crystal's symmetry. For 107 bulk crystals with that warning, the HSE06 gaps were within 0.1 eV of VASP's. Its effect on the slabs is untested.", "warnings": ["MoO₂ is taken to have no magnetic order, and so has no spin here, whether or not r²SCAN would give it a moment.", "Nothing tests how far the two crystals would react in time, or whether this interface could be grown. Other faces, endings or oxygen contents can give very different values."], "caution": "Some of these results are doubtful; see the notes after them.", "substrate": {"formula": "SiO2", "space_group": "I-42d", "lattice_lengths_A": [4.886, 4.886, 7.298], "face": "(101)", "cells_in_the_ending": 2, "outer_planes_before_relaxing": "O, O at 0.4 Å, Si₂O at 0.9 Å, O₂ at 2.5 Å", "on_the_relaxed_bare_face": "each element's outermost atom lies at a depth of 0.0 Å for O and 1.2 Å for Si", "hse06_gap_eV": 7.83, "r2scan_rvv10_gap_without_spin_orbit_coupling_eV": 6.53, "spin_orbit_coupling_included": false, "bare_ionisation_energy_eV": 9.44, "bare_electron_affinity_eV": 1.62}, "film": {"formula": "MoO2", "space_group": "P2_1/c", "lattice_lengths_A": [5.534, 4.865, 5.636], "face": "(010)", "cells_in_the_ending": 1, "outer_planes_before_relaxing": "O₂, Mo₂ at 1.1 Å, O₂ at 2.1 Å, O₂ at 2.5 Å", "on_the_relaxed_bare_face": "each element's outermost atom lies at a depth of 0.0 Å for O and 1.3 Å for Mo", "note": "The lattice lengths are the unstrained crystal's, and the bare levels the strained film's.", "bare_work_function_eV": 5.98}, "fit": "3 cells of MoO₂(010) on 4 of SiO₂(101), with [201] along [010], in 85.8 Å² and 210 atoms; the film is strained by +4.0% and +2.1% in the plane and −3.8% along its normal", "values": {"electron_barrier_eV": 3.54, "hole_barrier_eV": 4.28, "work_of_separation_J_per_m2": 1.87, "shortest_distance_across_A": 1.64, "interface_dipole_eV": 0.82}, "standard_errors": {"electron_barrier_eV": 0.16, "hole_barrier_eV": 0.16, "interface_dipole_eV": 0.16}, "definitions": {"electron_barrier_eV": "The substrate's conduction edge less the Fermi level.", "hole_barrier_eV": "The Fermi level less the substrate's valence edge.", "work_of_separation_J_per_m2": "The energy to part the interface into two relaxed slabs, with the film still strained.", "shortest_distance_across_A": "The shortest distance between an atom of the substrate and one of the film.", "interface_dipole_eV": "How far joining raises the film's levels against the substrate's, from where a common vacuum level puts them.", "standard_errors": "Rough allowances for tied endings, a field in a slab, charge in r²SCAN's bands or a semimetal's gap on the k-mesh. They aren't statistical, and leave out the method's own error."}, "search": ["the learned potential PET-MAD, with D3's dispersion, relaxed 64 placings of 2 pairs of endings, and has a work of separation of 2.18 J/m² for this one, against its own bare slabs", "SiO₂(101) is made neutral by a partly filled outer plane, and ends, before relaxing and in 2 cells of its face, in O, O at 0.4 Å, Si₂O at 0.9 Å, O₂ at 2.5 Å", "MoO₂ ends, before relaxing and in one cell of its face, in O₂, Mo₂ at 1.1 Å, O₂ at 2.1 Å, O₂ at 2.5 Å"], "other_endings": ["with SiO₂ ending in O, Si₂O₂ at 1.6 Å, O₂ at 2.0 Å, Si₂O₂ at 2.5 Å, the search's own cells rank 0.48 J/m² behind in the same DFT, and that pair was taken no further"], "bonding": "shortest distance across 1.64 Å (O–Si, the film's atom first); contacts within 1.17 times their covalent radii and 0.7 Å of both atoms' shortest: O–Si 4.7 per nm² at 1.64–1.66 Å, Mo–O 4.7 per nm² at 1.92–1.96 Å", "structure": {"cell_A": [[-9.771, 0.0, 0.0], [-4.886, -8.782, 0.0], [0.0, 0.0, 46.08]], "symbols": "O O O Si Si O O Si Si O O O O O O Si Si O O Si Si O O O O O O Si Si O O Si Si O O O O O O Si Si O O Si Si O O O O O O Si Si O O Si Si O O O O O O Si Si O O Si Si O O O O O O Si Si O O Si Si O O O O O O Si Si O O Si Si O O O O O O Si Si O O Si Si O O O O O O Si Si O O Si Si O O O O O Mo Mo O O O O Mo Mo O O O O Mo Mo O O O O Mo Mo O O O O Mo Mo O O O O Mo Mo O O O O Mo Mo O O O O Mo Mo O O O O Mo Mo O O O O Mo Mo O O O O Mo Mo O O O O Mo Mo O O O O Mo Mo O O O O Mo Mo O O O O Mo Mo O O", "substrate_atoms": 120, "positions_from_the_learned_potential_A": [[-6.3, -6.92, 6.59], [-8.24, -8.44, 7.91], [-10.79, -8.55, 8.79], [-6.86, -7.49, 7.89], [-4.39, -0.12, 8.98], [-7.19, -6.42, 9.15], [-9.21, -1.66, 9.49], [-9.93, -2.28, 10.82], [-7.55, -6.69, 10.66], [-6.27, -3.33, 10.67], [-8.85, -7.89, 10.59], [-7.99, -5.33, 11.39], [-5.64, -0.98, 11.6], [-8.73, -2.9, 11.68], [-6.38, -7.28, 11.61], [-7.43, -3.83, 11.71], [-5.13, -8.26, 11.79], [-6.8, -3.68, 13.19], [-9.24, -8.07, 13.19], [-9.77, -8.15, 14.71], [-7.33, -3.76, 14.71], [-6.11, -0.42, 14.78], [-8.55, -4.81, 14.78], [-7.86, -2.32, 15.22], [-5.41, -6.72, 15.22], [-8.55, -8.62, 15.66], [-6.11, -4.23, 15.66], [-7.33, -0.89, 15.73], [-4.89, -5.28, 15.73], [-6.8, -0.97, 17.25], [-9.24, -5.36, 17.25], [-9.77, -5.44, 18.77], [-7.33, -1.04, 18.77], [-6.11, -6.49, 18.84], [-8.55, -2.1, 18.84], [-7.86, -8.39, 19.28], [-5.41, -4.0, 19.28], [-8.55, -5.9, 19.72], [-6.11, -1.51, 19.72], [-7.33, -6.95, 19.79], [-4.89, -2.56, 19.79], [-6.8, -7.03, 21.31], [-9.24, -2.64, 21.31], [-9.76, -2.69, 22.84], [-7.3, -7.05, 22.84], [-6.05, -3.63, 22.92], [-8.55, -8.04, 23.01], [-7.76, -5.55, 23.2], [-5.34, -1.18, 23.38], [-8.52, -3.11, 23.78], [-6.11, -7.53, 23.85], [-7.28, -4.14, 23.78], [-4.92, -8.63, 23.94], [-6.75, -4.31, 25.32], [-9.6, -8.44, 25.47], [-9.47, -7.2, 26.49], [-7.37, -5.27, 26.43], [-8.54, -6.12, 25.74], [-1.1, -0.68, 27.56], [-8.66, -1.87, 27.46], [-11.19, -6.92, 6.59], [-13.12, -8.44, 7.91], [-5.91, -8.55, 8.79], [-11.75, -7.49, 7.89], [-9.27, -0.12, 8.98], [-12.08, -6.42, 9.15], [-4.33, -1.66, 9.49], [-5.05, -2.28, 10.82], [-12.43, -6.69, 10.66], [-11.16, -3.33, 10.67], [-13.74, -7.89, 10.59], [-3.1, -5.33, 11.39], [-0.75, -0.98, 11.6], [-3.85, -2.9, 11.68], [-11.27, -7.28, 11.61], [-2.54, -3.83, 11.71], [-10.02, -8.26, 11.79], [-11.69, -3.68, 13.19], [-14.13, -8.07, 13.19], [-4.89, -8.15, 14.71], [-2.44, -3.76, 14.71], [-1.22, -0.42, 14.78], [-3.66, -4.81, 14.78], [-2.97, -2.32, 15.22], [-10.3, -6.72, 15.22], [-13.44, -8.62, 15.66], [-10.99, -4.23, 15.66], [-2.44, -0.89, 15.73], [-9.77, -5.28, 15.73], [-1.92, -0.97, 17.25], [-4.36, -5.36, 17.25], [-4.89, -5.44, 18.77], [-2.44, -1.04, 18.77], [-10.99, -6.49, 18.84], [-3.66, -2.1, 18.84], [-12.74, -8.39, 19.28], [-10.3, -4.0, 19.28], [-3.66, -5.9, 19.72], [-1.22, -1.51, 19.72], [-12.21, -6.95, 19.79], [-9.77, -2.56, 19.79], [-11.69, -7.03, 21.31], [-4.36, -2.64, 21.31], [-4.81, -2.61, 22.85], [-12.29, -7.04, 22.8], [-10.95, -3.77, 22.96], [-13.46, -8.13, 23.01], [-12.85, -5.59, 23.22], [-10.32, -1.26, 23.35], [-3.59, -3.1, 23.81], [-11.05, -7.43, 23.73], [-2.45, -4.23, 23.84], [-9.84, -8.48, 23.87], [-11.71, -4.54, 25.35], [-9.33, -0.04, 25.48], [-9.35, -0.44, 27.06], [-11.72, -4.98, 26.88], [-3.45, -5.22, 27.4], [-10.85, -6.42, 27.08], [-8.64, -7.7, 27.77], [-10.31, -2.58, 39.49], [-2.82, -0.7, 39.17], [-11.55, -7.85, 38.16], [-4.33, -0.3, 38.05], [-13.44, -7.92, 37.28], [-6.08, -6.61, 37.22], [-1.17, -0.71, 36.95], [-8.51, -7.82, 36.86], [-9.34, -0.3, 35.83], [-6.67, -7.92, 35.78], [-7.48, -0.39, 34.89], [-5.03, -7.49, 34.78], [-9.92, -1.66, 34.57], [-2.61, -0.39, 34.49], [-11.56, -7.94, 33.53], [-4.44, -0.29, 33.45], [-13.38, -7.84, 32.52], [-6.07, -6.57, 32.42], [-1.18, -0.72, 32.26], [-8.5, -7.83, 32.14], [-9.34, -0.29, 31.22], [-6.68, -7.97, 31.16], [-7.49, -0.42, 30.19], [-5.07, -7.52, 30.04], [-9.94, -1.7, 29.92], [-2.59, -0.42, 29.85], [-11.63, -8.04, 28.96], [-4.47, -0.34, 28.82], [-13.47, -7.98, 27.85], [-6.23, -6.02, 27.38], [-10.31, -8.44, 39.49], [-12.59, -6.56, 39.17], [-6.66, -4.93, 38.16], [-4.33, -6.15, 38.05], [-8.55, -4.99, 37.28], [-10.96, -3.68, 37.22], [-10.95, -6.57, 36.95], [-3.62, -4.89, 36.86], [-9.34, -6.16, 35.83], [-11.56, -5.0, 35.78], [-7.48, -6.25, 34.89], [-9.92, -4.56, 34.78], [-9.92, -7.51, 34.57], [-12.38, -6.24, 34.49], [-6.67, -5.01, 33.53], [-4.44, -6.14, 33.45], [-8.5, -4.9, 32.51], [-10.95, -3.64, 32.4], [-10.99, -6.53, 32.25], [-3.61, -4.91, 32.12], [-9.38, -6.14, 31.21], [-11.56, -4.98, 31.09], [-7.49, -6.29, 30.17], [-9.88, -4.61, 30.0], [-10.04, -7.54, 29.98], [-12.43, -6.26, 29.72], [-6.7, -5.04, 29.08], [-4.48, -6.17, 28.73], [-8.09, -4.51, 27.71], [-11.0, -3.7, 27.68], [-5.42, -5.51, 39.49], [-7.71, -3.63, 39.17], [-1.77, -2.0, 38.16], [-9.21, -3.23, 38.05], [-3.67, -2.06, 37.28], [-6.08, -0.75, 37.22], [-6.06, -3.64, 36.95], [-8.51, -1.97, 36.86], [-4.45, -3.23, 35.83], [-6.67, -2.07, 35.78], [-2.6, -3.32, 34.89], [-5.03, -1.64, 34.78], [-5.03, -4.59, 34.57], [-7.49, -3.32, 34.49], [-1.79, -2.08, 33.53], [-9.32, -3.21, 33.45], [-3.61, -1.98, 32.54], [-6.08, -0.72, 32.45], [-6.04, -3.66, 32.25], [-8.5, -1.97, 32.15], [-4.4, -3.2, 31.24], [-6.65, -2.09, 31.2], [-2.59, -3.31, 30.16], [-5.06, -1.66, 30.14], [-5.01, -4.53, 29.83], [-7.46, -3.28, 29.8], [-1.83, -1.99, 28.79], [-9.33, -3.15, 28.75], [-3.56, -1.81, 27.97], [-6.05, -0.44, 27.66]], "relaxed_positions_A": [[-6.3, -6.92, 6.59], [-8.24, -8.44, 7.91], [-10.79, -8.55, 8.79], [-6.86, -7.49, 7.89], [-4.39, -0.12, 8.98], [-7.19, -6.42, 9.15], [-9.21, -1.66, 9.49], [-9.93, -2.28, 10.82], [-7.55, -6.69, 10.66], [-6.27, -3.33, 10.67], [-8.85, -7.89, 10.59], [-7.99, -5.33, 11.39], [-5.64, -0.98, 11.6], [-8.73, -2.9, 11.68], [-6.38, -7.28, 11.61], [-7.43, -3.83, 11.71], [-5.13, -8.26, 11.79], [-6.8, -3.68, 13.19], [-9.24, -8.07, 13.19], [-9.77, -8.15, 14.71], [-7.33, -3.76, 14.71], [-6.11, -0.42, 14.78], [-8.55, -4.81, 14.78], [-7.86, -2.32, 15.22], [-5.41, -6.72, 15.22], [-8.55, -8.62, 15.66], [-6.11, -4.23, 15.66], [-7.33, -0.89, 15.73], [-4.89, -5.28, 15.73], [-6.8, -0.97, 17.25], [-9.24, -5.36, 17.25], [-9.77, -5.44, 18.77], [-7.33, -1.04, 18.77], [-6.11, -6.49, 18.84], [-8.55, -2.1, 18.84], [-7.86, -8.39, 19.28], [-5.41, -4.0, 19.28], [-8.55, -5.9, 19.72], [-6.11, -1.51, 19.72], [-7.33, -6.95, 19.79], [-4.89, -2.56, 19.79], [-6.8, -7.03, 21.31], [-9.24, -2.64, 21.31], [-9.77, -2.68, 22.84], [-7.29, -7.04, 22.85], [-6.07, -3.61, 22.91], [-8.55, -8.03, 23.02], [-7.76, -5.54, 23.17], [-5.35, -1.16, 23.35], [-8.53, -3.11, 23.79], [-6.1, -7.52, 23.83], [-7.29, -4.14, 23.8], [-4.91, -8.63, 23.95], [-6.74, -4.34, 25.32], [-9.62, -8.44, 25.48], [-9.48, -7.2, 26.5], [-7.36, -5.31, 26.44], [-8.51, -6.15, 25.71], [-1.11, -0.66, 27.54], [-8.65, -1.87, 27.45], [-11.19, -6.92, 6.59], [-13.12, -8.44, 7.91], [-5.91, -8.55, 8.79], [-11.75, -7.49, 7.89], [-9.27, -0.12, 8.98], [-12.08, -6.42, 9.15], [-4.33, -1.66, 9.49], [-5.05, -2.28, 10.82], [-12.43, -6.69, 10.66], [-11.16, -3.33, 10.67], [-13.74, -7.89, 10.59], [-3.1, -5.33, 11.39], [-0.75, -0.98, 11.6], [-3.85, -2.9, 11.68], [-11.27, -7.28, 11.61], [-2.54, -3.83, 11.71], [-10.02, -8.26, 11.79], [-11.69, -3.68, 13.19], [-14.13, -8.07, 13.19], [-4.89, -8.15, 14.71], [-2.44, -3.76, 14.71], [-1.22, -0.42, 14.78], [-3.66, -4.81, 14.78], [-2.97, -2.32, 15.22], [-10.3, -6.72, 15.22], [-13.44, -8.62, 15.66], [-10.99, -4.23, 15.66], [-2.44, -0.89, 15.73], [-9.77, -5.28, 15.73], [-1.92, -0.97, 17.25], [-4.36, -5.36, 17.25], [-4.89, -5.44, 18.77], [-2.44, -1.04, 18.77], [-10.99, -6.49, 18.84], [-3.66, -2.1, 18.84], [-12.74, -8.39, 19.28], [-10.3, -4.0, 19.28], [-3.66, -5.9, 19.72], [-1.22, -1.51, 19.72], [-12.21, -6.95, 19.79], [-9.77, -2.56, 19.79], [-11.69, -7.03, 21.31], [-4.36, -2.64, 21.31], [-4.82, -2.6, 22.86], [-12.29, -7.03, 22.81], [-10.98, -3.76, 22.92], [-13.46, -8.13, 23.0], [-12.86, -5.57, 23.19], [-10.32, -1.24, 23.32], [-3.6, -3.08, 23.8], [-11.03, -7.4, 23.72], [-2.46, -4.23, 23.83], [-9.84, -8.47, 23.88], [-11.69, -4.54, 25.31], [-9.31, -0.05, 25.47], [-9.35, -0.44, 27.06], [-11.71, -4.95, 26.88], [-3.46, -5.17, 27.37], [-10.84, -6.39, 27.04], [-8.64, -7.69, 27.77], [-10.3, -2.57, 39.49], [-2.81, -0.7, 39.18], [-11.54, -7.85, 38.17], [-4.32, -0.29, 38.06], [-13.43, -7.91, 37.29], [-6.07, -6.6, 37.23], [-1.17, -0.7, 36.96], [-8.5, -7.82, 36.87], [-9.33, -0.3, 35.84], [-6.67, -7.92, 35.79], [-7.48, -0.38, 34.9], [-5.03, -7.48, 34.79], [-9.91, -1.65, 34.58], [-2.6, -0.38, 34.5], [-11.55, -7.93, 33.54], [-4.43, -0.28, 33.46], [-13.39, -7.83, 32.54], [-6.07, -6.57, 32.44], [-1.19, -0.72, 32.26], [-8.5, -7.83, 32.14], [-9.35, -0.3, 31.22], [-6.66, -7.95, 31.16], [-7.5, -0.42, 30.22], [-5.07, -7.52, 30.05], [-9.95, -1.68, 29.9], [-2.58, -0.41, 29.84], [-11.63, -8.03, 28.98], [-4.46, -0.33, 28.85], [-13.47, -7.98, 27.84], [-6.2, -6.07, 27.34], [-10.3, -8.43, 39.49], [-12.58, -6.55, 39.18], [-6.65, -4.92, 38.17], [-4.32, -6.15, 38.06], [-8.55, -4.98, 37.29], [-10.96, -3.67, 37.23], [-10.94, -6.56, 36.96], [-3.62, -4.89, 36.87], [-9.33, -6.15, 35.84], [-11.55, -4.99, 35.79], [-7.48, -6.24, 34.9], [-9.91, -4.56, 34.79], [-9.91, -7.51, 34.58], [-12.37, -6.24, 34.5], [-6.67, -5.0, 33.54], [-4.43, -6.13, 33.46], [-8.49, -4.88, 32.54], [-10.94, -3.63, 32.42], [-10.97, -6.54, 32.25], [-3.59, -4.92, 32.13], [-9.37, -6.13, 31.19], [-11.54, -4.96, 31.11], [-7.47, -6.25, 30.17], [-9.88, -4.58, 30.01], [-10.03, -7.52, 29.98], [-12.4, -6.25, 29.7], [-6.63, -5.03, 29.04], [-4.45, -6.19, 28.72], [-8.07, -4.54, 27.7], [-11.0, -3.69, 27.66], [-5.42, -5.5, 39.49], [-7.7, -3.62, 39.18], [-1.77, -1.99, 38.17], [-9.21, -3.22, 38.06], [-3.66, -2.06, 37.29], [-6.07, -0.74, 37.23], [-6.05, -3.63, 36.96], [-8.5, -1.96, 36.87], [-4.45, -3.23, 35.84], [-6.67, -2.06, 35.79], [-2.59, -3.31, 34.9], [-5.03, -1.63, 34.79], [-5.03, -4.58, 34.58], [-7.49, -3.31, 34.5], [-1.78, -2.07, 33.54], [-9.32, -3.21, 33.46], [-3.61, -1.97, 32.55], [-6.08, -0.72, 32.45], [-6.03, -3.66, 32.26], [-8.5, -1.98, 32.15], [-4.38, -3.21, 31.23], [-6.64, -2.11, 31.18], [-2.59, -3.29, 30.18], [-5.02, -1.66, 30.13], [-4.98, -4.58, 29.87], [-7.42, -3.27, 29.8], [-1.83, -1.97, 28.79], [-9.32, -3.15, 28.76], [-3.55, -1.81, 27.96], [-6.04, -0.43, 27.69]], "largest_force_eV_per_A": 0.037}, "notes_on_the_results": {"warnings": ["The slab of SiO₂ carries a field, by which its levels are put 1.10 eV higher at the interface than in its middle. The values are less sure for that.", "Alone, the slab of SiO₂ has states deep in its gap, as a face that isn't fully reconstructed does. Its bare levels, the dipole and the work may therefore be far from a real surface's, and so may the line-up where the crystals hardly bond.", "The joined cell has rearranged, moving an atom of O in SiO₂ by 2.2 Å, and another search could end elsewhere.", "Alone, the slab of SiO₂ has rearranged, moving an atom of O by 3.2 Å. Its bare levels are that slab's, and the work is measured against it.", "The method joins the film to the table's slab again only where under 0.5 J/m² of work is left, so this joined cell is the search's own, and may not be the lowest. A lower one would have a higher work, and could have another line-up and dipole.", "The comparison with measurements had each search's own bare slabs and joined cell, so it doesn't test a work that is found this way."]}, "run_times": ["structure search with the learned potential PET-MAD and D3 (210 atoms): 1,065 s on 16 vCPUs (AMD EPYC).", "r²SCAN+rVV10 potentials and edges of a bulk crystal in our DFT code (6 atoms): 6 s on 16 vCPUs (AMD EPYC).", "HSE06 band edges of a bulk crystal in our DFT code (6 atoms): 8 s on 16 vCPUs (AMD EPYC).", "r²SCAN+rVV10 relaxation of a slab in our DFT code, 5 runs (90 to 210 atoms): 146 to 1,204 s each on 16 vCPUs (AMD EPYC).", "r²SCAN+rVV10 single point of a slab in our DFT code, 2 runs (210 atoms): 329 to 370 s each on 60 vCPUs (Intel Xeon).", "r²SCAN+rVV10 single point of a slab in our DFT code, 3 runs (90 to 120 atoms): 86 to 156 s each on 16 vCPUs (AMD EPYC, Intel Xeon).", "r²SCAN+rVV10 single point of the table's slab in our DFT code (120 atoms): 81 s on 16 vCPUs (AMD EPYC).", "HSE06 band edges of SiO₂, at listed points and over the zone, in our DFT code (6 atoms): 9 s on 16 vCPUs (AMD EPYC)."]}